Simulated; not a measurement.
{"subject": "a clean grain boundary", "material": "Ge (diamond)", "boundary": "Σ9 (771)/(-5-57)[1-10] asymmetric tilt boundary", "method": "Plane-wave PAW DFT in our DFT code, at 0 K, without vibrations or spin–orbit coupling. The cell is a periodic bicrystal of 232 atoms, with two equivalent boundaries about 17 Å apart. r²SCAN relaxed its atoms (to 0.01 eV/Å, from a shaken start in place of the program's test for saddles) and its third vector, with the other two held at r²SCAN's bulk lattice. The boundary's energy is the bicrystal's excess over the perfect crystal, on the same k-points in the plane. The work of separation is the energy to part one boundary into two faces in the same repeat, so it has no plastic work and no larger reconstruction. The faces are as the cut leaves them, and may keep part of the boundary. r²SCAN relaxed the faces on a coarser mesh, and their energy is on the bicrystal's. The values in HSE06 and PBEsol are single points on r²SCAN's structures, scaled evenly to each method's own bulk volume. The bicrystal's mesh has 3 k-points (2 in HSE06), a Gaussian smearing of 0.01 eV is extrapolated to none, and the smooth cutoff's middle is 450 eV in r²SCAN, 300 eV in HSE06 and 450 eV in PBEsol. The search for lower electronic states was on for these energies.", "search": "Potentials only proposed the structures. 7,101 trials, many with annealing, varied the grains' slide and the boundary's number of atoms, in repeats of up to 2 coincidence cells. Most ran on Tersoff's and Kumagai's potentials for silicon, scaled to this lattice, and the learned potential PET-MAD ranked the best. The first two searches, which were independent, ended on the same energy. r²SCAN relaxed 6 candidates, and this is the lowest that ended soundly, or the simplest within 0.003 J/m² plus 0.7% of it. The cut is the weakest that the potential found among 128 flat and wavy ones, with the two weakest compared in r²SCAN.", "lab_check": "Our energies of semiconductors' boundaries have no lab check, as we found no usable measurement in Si or Ge.", "our_tests": "These are of samples from all our crystals. Of 62 boundaries searched again, about three times as long and from other seeds, 4 fell by 3 to 5% in energy and no other by over 1%. In 30, grains 1.7 times as thick changed the energy by 1.3% on average (at most 6.5%), and the excess volume by 0.03 Å (10% of its mean). Relaxing 13 again, with no symmetry and the program's own tolerances and test for saddles, left 12 within 0.5%, while one grain of the other transformed. On six, VASP's r²SCAN was within 3% of our DFT code's in the work of separation, and in the energy within 4%, or 0.003 J/m² for a twin of 0.02.", "doubts": ["Its work of separation is an upper bound, as a larger repeat or a further search may find a weaker cut.", "Some of these results are doubtful; see the notes after them."], "geometry": {"disorientation_deg": 38.9, "lower_grain's_directions": {"x": "[1-10]", "y": "[1 1 -14]"}, "r²SCAN_lattice_constants_A": [5.677, 5.677, 5.677], "in_series": ["the misorientation of the (114) twin, on other planes through [1-10], at 64.8° (the plane's inclination to (114))"]}, "boundary_energy_J_m2": {"r²SCAN": 0.439, "HSE06": 0.433, "PBEsol": 0.355}, "work_of_separation_J_m2": {"r²SCAN": 2.0, "HSE06": 1.94, "PBEsol": 1.83}, "agreement": "The methods agree on the sign of the boundary's energy, and span 19% of r²SCAN's value. The methods agree on the sign of the work of separation, and span 8% of r²SCAN's value.", "r²SCAN_plain_faces": {"about": "r²SCAN relaxed the perfect crystal's slab, 14 Å thick or more and in its smallest repeat, at the flat cut on this plane that the potential found weakest. Where the grains' planes differ, it's the mean of their two slabs. The work to those faces is the work of that cleaving less the boundary's energy.", "work_of_cleaving_the_perfect_crystal_J_m2": 2.42, "work_of_separation_to_those_faces_J_m2": 1.98}, "r²SCAN_form": {"about": "A bond joins atoms within 3.07 Å. An atom is disturbed if its nearest shells, of twelve or more atoms, lie, as a root mean square, over a tenth of the shortest bond from their places in either grain. A hole's radius is the distance from its middle to the nearest nucleus. Counts are for one boundary.", "excess_volume_A3_per_A2": 0.1, "repeat_in_coincidence_cells": 2, "repeat's_area_A2": 160.3, "the_boundary's_plane_is": "no mirror or glide plane", "disturbed_atoms_per_nm2": 36.2, "net_bonds_missing_per_nm2": -0.6, "bonds_cut_in_separation_per_nm2": 8.7, "shortest_distances_A": {"bicrystal": {"Ge–Ge": 2.4}, "bulk": {"Ge–Ge": 2.46}}, "roomiest_hole's_radius_A": {"bicrystal": 2.96, "bulk": 2.46}}, "r²SCAN_sites": {"about": "The 12 most disturbed of the boundary's unlike sites, and then the bulk's.", "columns": ["element", "height_over_the_boundary_A", "in_each_repeat", "bonds", "shortest_bond_A", "mean_bond_A", "voronoi_volume_A3", "bader_charge_e"], "rows": [["Ge", 1.36, 1, 4, 2.47, 2.52, 25.7, 0.0], ["Ge", 1.36, 1, 4, 2.47, 2.52, 25.8, 0.0], ["Ge", -2.47, 1, 5, 2.46, 2.57, 21.6, -0.06], ["Ge", -2.44, 1, 5, 2.47, 2.58, 22.4, -0.04], ["Ge", -1.17, 1, 4, 2.4, 2.51, 22.4, 0.01], ["Ge", -1.17, 1, 4, 2.41, 2.51, 22.5, 0.01], ["Ge", -1.37, 1, 4, 2.4, 2.45, 22.6, 0.0], ["Ge", -1.37, 1, 4, 2.41, 2.45, 22.7, 0.0], ["Ge", 0.7, 1, 4, 2.42, 2.46, 23.1, -0.01], ["Ge", 0.7, 1, 4, 2.42, 2.46, 23.1, -0.01], ["Ge", -1.85, 1, 4, 2.42, 2.44, 23.0, -0.03], ["Ge", -1.85, 1, 4, 2.42, 2.43, 23.0, -0.03], ["Ge", "bulk", null, 4, 2.46, 2.46, 22.9, 0.0]]}, "band_edges_eV": "None are given. The boundary has a row of atoms with five bonds, whose band may cross the Fermi level between the sampled k-points.", "r²SCAN_other_forms": [{"repeat_in_coincidence_cells": 2, "boundary_energy_J_m2": 0.443, "excess_volume_A3_per_A2": 0.14}, {"repeat_in_coincidence_cells": 2, "boundary_energy_J_m2": 0.458, "excess_volume_A3_per_A2": 0.15}], "r²SCAN_structure": {"about": "The relaxed bicrystal, in Cartesian Å. One boundary lies at z = 16.64, and the other at about -1.", "cell": [[8.028, 0.0, 0.0], [-2.007, 19.969, 0.0], [-2.001, -1.559, 33.288]], "atoms": ["Ge 5.07 17.06 0.15", "Ge 0.94 17.06 0.15", "Ge 3.01 15.70 0.27", "Ge 1.00 4.54 0.33", "Ge 5.01 4.52 0.34", "Ge -1.01 15.60 0.41", "Ge 7.03 1.24 0.63", "Ge 3.00 1.24 0.63", "Ge 5.02 6.88 0.82", "Ge 1.00 6.89 0.83", "Ge 1.01 11.38 0.89", "Ge 5.01 11.38 0.89", "Ge 3.01 10.02 1.07", "Ge -1.01 10.02 1.07", "Ge 7.03 3.57 1.30", "Ge 3.00 3.57 1.31", "Ge 5.02 0.17 1.90", "Ge 1.00 0.18 1.93", "Ge 5.02 18.52 2.17", "Ge 1.00 18.52 2.18", "Ge 3.01 14.48 2.49", "Ge -1.00 14.41 2.56", "Ge 1.02 13.04 2.70", "Ge 5.00 13.05 2.70", "Ge 5.02 7.54 3.22", "Ge 1.00 7.54 3.22", "Ge -1.01 8.95 3.25", "Ge 3.01 8.94 3.26", "Ge 7.02 3.06 3.71", "Ge 3.01 3.06 3.71", "Ge 5.02 1.64 3.88", "Ge 1.00 1.65 3.90", "Ge 5.02 17.31 4.32", "Ge 1.00 17.32 4.33", "Ge 3.01 15.95 4.47", "Ge -1.00 15.93 4.49", "Ge 1.01 11.92 4.90", "Ge 5.00 11.92 4.90", "Ge -1.01 10.54 5.05", "Ge 3.01 10.53 5.07", "Ge 1.00 6.17 5.27", "Ge 5.02 6.17 5.28", "Ge 7.02 4.77 5.46", "Ge 3.01 4.77 5.46", "Ge 5.02 0.42 5.99", "Ge 1.00 0.42 6.00", "Ge 5.02 18.98 6.14", "Ge 1.00 18.98 6.14", "Ge 3.01 14.83 6.66", "Ge -1.00 14.82 6.68", "Ge 1.01 13.44 6.82", "Ge 5.02 13.44 6.82", "Ge -1.00 9.22 7.10", "Ge 3.01 9.21 7.11", "Ge 1.00 7.79 7.16", "Ge 5.02 7.79 7.16", "Ge 7.02 3.52 7.59", "Ge 3.01 3.52 7.59", "Ge 5.02 2.11 7.77", "Ge 1.00 2.11 7.78", "Ge 5.02 17.86 8.32", "Ge 1.00 17.86 8.33", "Ge 3.01 16.45 8.51", "Ge -1.00 16.45 8.51", "Ge 1.00 12.18 8.94", "Ge 5.02 12.18 8.94", "Ge 3.01 10.76 8.99", "Ge -1.00 10.75 9.00", "Ge 1.00 6.53 9.28", "Ge 5.01 6.53 9.28", "Ge -1.01 5.14 9.42", "Ge 3.01 5.14 9.44", "Ge 5.02 0.99 9.96", "Ge 1.00 0.99 9.96", "Ge 7.03 -0.42 10.10", "Ge 3.01 -0.42 10.11", "Ge 3.01 15.20 10.64", "Ge -1.00 15.20 10.64", "Ge 1.00 13.80 10.82", "Ge 5.02 13.80 10.83", "Ge 3.01 9.44 11.03", "Ge -1.00 9.43 11.05", "Ge 1.02 8.05 11.20", "Ge 5.01 8.05 11.20", "Ge -1.00 4.03 11.61", "Ge 3.01 4.02 11.63", "Ge 5.02 2.65 11.77", "Ge 1.00 2.65 11.78", "Ge 5.02 18.32 12.20", "Ge 1.00 18.33 12.22", "Ge 3.01 16.91 12.39", "Ge -1.00 16.91 12.39", "Ge 3.01 11.03 12.85", "Ge -1.00 11.02 12.85", "Ge 1.01 12.43 12.88", "Ge 5.02 12.43 12.88", "Ge 1.02 6.92 13.40", "Ge 5.00 6.93 13.40", "Ge -1.00 5.56 13.54", "Ge 3.01 5.49 13.61", "Ge 5.02 1.45 13.93", "Ge 1.00 1.45 13.93", "Ge 7.03 -0.18 14.17", "Ge 3.01 -0.17 14.20", "Ge 3.02 16.40 14.79", "Ge -1.00 16.40 14.80", "Ge 3.01 9.95 15.03", "Ge -1.00 9.94 15.03", "Ge 1.01 8.59 15.21", "Ge 5.01 8.59 15.21", "Ge 5.02 13.08 15.28", "Ge 1.00 13.09 15.28", "Ge 3.03 18.73 15.47", "Ge -1.01 18.73 15.47", "Ge -1.00 4.37 15.69", "Ge 1.01 15.45 15.76", "Ge 5.02 15.43 15.77", "Ge 3.01 4.27 15.83", "Ge 5.08 2.91 15.95", "Ge 0.95 2.91 15.95", "Ge -1.00 12.05 16.26", "Ge 3.01 12.06 16.26", "Ge 5.02 7.44 17.34", "Ge 1.01 7.44 17.34", "Ge -1.00 6.03 17.50", "Ge 3.02 6.02 17.54", "Ge 5.09 -0.77 17.83", "Ge 0.93 -0.77 17.83", "Ge 5.73 1.61 18.01", "Ge 0.29 1.61 18.01", "Ge 1.00 15.82 18.20", "Ge 5.02 15.70 18.22", "Ge 2.99 12.30 18.70", "Ge -0.99 12.30 18.70", "Ge 1.00 18.25 18.74", "Ge -3.01 18.07 18.79", "Ge -0.98 14.72 19.18", "Ge 2.98 14.73 19.19", "Ge 5.01 8.81 19.42", "Ge 1.00 8.79 19.43", "Ge 5.02 11.27 19.66", "Ge 1.00 11.25 19.67", "Ge -1.00 5.53 19.91", "Ge 3.02 5.52 19.94", "Ge 0.95 2.09 20.37", "Ge 5.08 2.08 20.37", "Ge -1.01 7.91 20.51", "Ge 3.01 7.91 20.53", "Ge 1.00 4.48 20.87", "Ge 5.03 4.48 20.87", "Ge 1.00 18.60 21.14", "Ge -3.01 18.58 21.18", "Ge 3.01 1.08 21.33", "Ge -1.00 1.06 21.49", "Ge -1.00 15.14 21.62", "Ge 3.01 15.15 21.62", "Ge 5.02 11.70 22.10", "Ge 1.01 11.70 22.11", "Ge -0.99 17.56 22.13", "Ge 3.00 17.56 22.13", "Ge 5.02 14.12 22.59", "Ge 1.01 14.12 22.61", "Ge -1.00 8.31 22.89", "Ge 3.01 8.31 22.90", "Ge -1.00 10.74 23.15", "Ge 3.02 10.74 23.15", "Ge 1.00 4.87 23.31", "Ge 5.03 4.86 23.31", "Ge 3.01 1.48 23.80", "Ge 1.00 7.26 23.83", "Ge 5.02 7.26 23.83", "Ge -1.00 1.45 23.91", "Ge 3.01 3.88 24.33", "Ge -1.00 3.88 24.35", "Ge -0.98 17.97 24.55", "Ge 2.99 17.97 24.55", "Ge 1.03 0.44 24.84", "Ge 5.00 0.44 24.84", "Ge -3.01 14.53 25.04", "Ge 1.01 14.53 25.06", "Ge -3.01 16.96 25.48", "Ge -1.00 11.15 25.55", "Ge 3.02 11.15 25.56", "Ge 1.01 16.93 25.59", "Ge -1.01 13.55 26.07", "Ge 3.02 13.54 26.07", "Ge 1.01 7.67 26.24", "Ge 5.02 7.67 26.24", "Ge 1.01 10.10 26.48", "Ge 5.02 10.10 26.49", "Ge 3.01 4.29 26.78", "Ge -1.00 4.29 26.79", "Ge 1.02 0.85 27.26", "Ge 5.01 0.85 27.26", "Ge 3.01 6.71 27.28", "Ge -1.00 6.71 27.29", "Ge 1.02 3.26 27.77", "Ge 5.02 3.27 27.77", "Ge -3.01 17.35 27.90", "Ge 1.01 17.33 28.06", "Ge -1.00 -0.17 28.21", "Ge 3.02 -0.19 28.25", "Ge -1.01 13.93 28.52", "Ge 3.02 13.93 28.52", "Ge 1.01 10.50 28.86", "Ge 5.03 10.50 28.88", "Ge -1.06 16.33 29.02", "Ge 3.07 16.33 29.02", "Ge 1.01 12.89 29.44", "Ge -3.00 12.88 29.48", "Ge 3.02 7.16 29.72", "Ge -1.00 7.14 29.73", "Ge 3.02 9.62 29.96", "Ge -0.99 9.60 29.97", "Ge 1.04 3.68 30.20", "Ge 5.00 3.69 30.20", "Ge -1.00 0.34 30.59", "Ge 3.02 0.16 30.65", "Ge 5.01 6.11 30.69", "Ge 1.03 6.11 30.69", "Ge -1.00 2.71 31.17", "Ge 3.02 2.59 31.19", "Ge 3.73 16.80 31.38", "Ge -1.71 16.80 31.38", "Ge 5.10 -0.79 31.56", "Ge 0.94 -0.79 31.56", "Ge 1.00 12.39 31.85", "Ge -3.01 12.38 31.89", "Ge 3.01 10.97 32.05", "Ge -1.00 10.97 32.05", "Ge 1.01 6.35 33.13", "Ge 5.02 6.36 33.13"]}, "notes_on_the_results": {"doubts": ["Few or none of the search's random starts led straight to this form, so a lower one may well exist.", "On the final mesh the cleaved cell has a force of 0.3 eV/Å left.", "In r²SCAN, HSE06 and PBEsol the cleaved cell is spin-polarised.", "In HSE06 the bicrystal is spin-polarised."]}, "run_times": ["search for the boundary's low forms, on Tersoff's potential for silicon (in LAMMPS) and the learned potential PET-MAD, 3 runs: 1,291 to 1,541 s each on 16 vCPUs (AMD EPYC, Intel Xeon).", "search for the boundary's low forms, on Kumagai's potential for silicon (in LAMMPS) and the learned potential PET-MAD, 3 runs: 1,195 to 1,500 s each on 16 vCPUs (AMD EPYC, Intel Xeon).", "r²SCAN relaxation of the bulk, in our DFT code (2 atoms): 6 s on 16 vCPUs (AMD EPYC).", "r²SCAN relaxation of one form of the boundary, with single points of it and of the perfect crystal, in our DFT code, 3 runs (230 to 232 atoms): 165 to 206 s each on 32 vCPUs (AMD EPYC).", "r²SCAN relaxation of one form of the boundary, with single points of it and of the perfect crystal, in our DFT code, 3 runs (110 to 118 atoms): 173 to 405 s each on 16 vCPUs (AMD EPYC, Intel Xeon).", "r²SCAN single points of the bicrystal and the perfect crystal, in our DFT code, 3 runs (230 to 232 atoms): 30 to 43 s each on one H100.", "search for the weakest cut, on the learned potential PET-MAD (232 atoms): 284 s on 16 vCPUs (AMD EPYC).", "r²SCAN relaxation and single point of the cleaved cell, in our DFT code, 4 runs (50 to 232 atoms): 20 to 277 s each on one H100.", "HSE06 relaxation of the bulk, in our DFT code (2 atoms): 26 s on 16 vCPUs (AMD EPYC).", "HSE06 single points of the bicrystal and the perfect crystal, in our DFT code (232 atoms): 199 s on one H100.", "HSE06 single point of the cleaved cell, in our DFT code (232 atoms): 167 s on one H100.", "PBEsol relaxation of the bulk, in our DFT code (2 atoms): 5 s on 16 vCPUs (AMD EPYC).", "PBEsol single points of the bicrystal and the perfect crystal, in our DFT code (232 atoms): 30 s on one H100.", "PBEsol single point of the cleaved cell, in our DFT code (232 atoms): 60 s on one H100.", "search for the perfect crystal's weakest flat cut, on the learned potential PET-MAD (50 atoms): 37 s on 8 vCPUs (Intel Xeon)."]}